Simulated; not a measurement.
{"series": "Wet etching by water, helped by F⁻, with 3 further water molecules: Ge(GeH₃)–GeH₃, with H or OH on the centre", "what_changes": "the number of OH groups on the centre", "about": "These values are gathered from the members' own records, and the series may have further members that aren't given here. A pair of members is compared in the methods that have both. The methods disagree on it if two put it in opposite orders, each by more than any stated margin, and it's otherwise too close to tell if one is within that margin. Signs are counted likewise. A percentage is null where the mean size is within the margin. Agreement between methods doesn't show that they're right.", "quantities": [{"quantity": "the free-energy barrier at 25 °C, in kJ/mol, as the largest rise from the separate reactants, their complex or an intermediate", "methods_and_checks": ["Each cluster is a free molecule, whose name gives the bond that breaks after a dash, or as atoms 1 and 2 of its SMILES, and one step's rate isn't a film's etch rate. The functionals' values are def2-TZVPD single points by PySCF 2.15.1, in SMD water unless another continuum is named, on B3LYP-D4's structures, which a learned potential proposed, and with B3LYP-D4's vibrations. Any CCSD(T) is Psi4 1.11's DLPNO, with MP2's correction to the basis limit and ωB97M-V's solvation. The separate reactants are the cluster alone, and the etchant with its waters, each at 1 mol/L but for water, which is pure. Every method's barrier is along the path whose top is the lowest found by ωB97M-V, though it may start from a minimum beside that path, and every method's highest free energy is on that same path, which needn't be the lowest by the other methods. These calculations missed their check against measurements. ωB97M-V's barriers are 13 kJ/mol (17%) off on average for molecules in water, and order 49 of 53 clearly different pairs rightly, but its differences are about as far off as the measured ones are large. Against films' etch rates it's 27 kJ/mol (30%) off for Si, Ge and their compounds, and 44 (54%) too low for metals' oxides. It orders only 24 of 35 clear pairs of films rightly, and wrongly makes nitride faster than silica in dilute HF, and Ge slower than Si in H₂O₂.", "Water's own path also runs in such a bath, so a barrier above water's doesn't mean that this etchant slows the step."], "members": [{"member": "GeH₂(GeH₃)–GeH₃", "note": "Direct.", "ωB97M-V": 168.3, "PBE0-D3(BJ)": 165.2, "r²SCAN-D4": 161.9, "LC-ωPBE-D3(BJ)": 181.1, "ωB97M-V in C-PCM": 166.2}, {"member": "Ge(GeH₃)(OH)₂–GeH₃", "note": "Direct.", "ωB97M-V": 132.0, "PBE0-D3(BJ)": 128.6, "r²SCAN-D4": 123.5, "LC-ωPBE-D3(BJ)": 150.6, "ωB97M-V in C-PCM": 119.6}], "agreement": {"margin": 4.0, "all methods": {"on_each_member's_sign": {"agree": 2, "disagree": 0}, "on_each_pair's_order": {"agree": 1, "disagree": 0}}, "PBE0-D3(BJ) against ωB97M-V": {"on_each_member's_sign": {"agree": 2, "disagree": 0}, "on_each_pair's_order": {"agree": 1, "disagree": 0}, "mean_difference": -3.25, "mean_absolute_difference_as_percent_of_the_mean_size": 2.2, "mean_absolute_difference_in_changes_between_members_as_percent_of_their_mean_size": 0.8}, "r²SCAN-D4 against ωB97M-V": {"on_each_member's_sign": {"agree": 2, "disagree": 0}, "on_each_pair's_order": {"agree": 1, "disagree": 0}, "mean_difference": -7.45, "mean_absolute_difference_as_percent_of_the_mean_size": 5.0, "mean_absolute_difference_in_changes_between_members_as_percent_of_their_mean_size": 5.8}, "LC-ωPBE-D3(BJ) against ωB97M-V": {"on_each_member's_sign": {"agree": 2, "disagree": 0}, "on_each_pair's_order": {"agree": 1, "disagree": 0}, "mean_difference": 15.7, "mean_absolute_difference_as_percent_of_the_mean_size": 10.5, "mean_absolute_difference_in_changes_between_members_as_percent_of_their_mean_size": 16.0}, "ωB97M-V in C-PCM against ωB97M-V": {"on_each_member's_sign": {"agree": 2, "disagree": 0}, "on_each_pair's_order": {"agree": 1, "disagree": 0}, "mean_difference": -7.25, "mean_absolute_difference_as_percent_of_the_mean_size": 4.8, "mean_absolute_difference_in_changes_between_members_as_percent_of_their_mean_size": 28.4}}}, {"quantity": "the path's highest free energy above the separate reactants at 25 °C, in kJ/mol", "methods_and_checks": ["Each cluster is a free molecule, whose name gives the bond that breaks after a dash, or as atoms 1 and 2 of its SMILES, and one step's rate isn't a film's etch rate. The functionals' values are def2-TZVPD single points by PySCF 2.15.1, in SMD water unless another continuum is named, on B3LYP-D4's structures, which a learned potential proposed, and with B3LYP-D4's vibrations. Any CCSD(T) is Psi4 1.11's DLPNO, with MP2's correction to the basis limit and ωB97M-V's solvation. The separate reactants are the cluster alone, and the etchant with its waters, each at 1 mol/L but for water, which is pure. Every method's barrier is along the path whose top is the lowest found by ωB97M-V, though it may start from a minimum beside that path, and every method's highest free energy is on that same path, which needn't be the lowest by the other methods. These calculations missed their check against measurements. ωB97M-V's barriers are 13 kJ/mol (17%) off on average for molecules in water, and order 49 of 53 clearly different pairs rightly, but its differences are about as far off as the measured ones are large. Against films' etch rates it's 27 kJ/mol (30%) off for Si, Ge and their compounds, and 44 (54%) too low for metals' oxides. It orders only 24 of 35 clear pairs of films rightly, and wrongly makes nitride faster than silica in dilute HF, and Ge slower than Si in H₂O₂.", "Water's own path also runs in such a bath, so a barrier above water's doesn't mean that this etchant slows the step."], "members": [{"member": "GeH₂(GeH₃)–GeH₃", "ωB97M-V": 168.3, "PBE0-D3(BJ)": 165.2, "r²SCAN-D4": 161.9, "LC-ωPBE-D3(BJ)": 181.1, "ωB97M-V in C-PCM": 166.2}, {"member": "Ge(GeH₃)(OH)₂–GeH₃", "ωB97M-V": 132.0, "PBE0-D3(BJ)": 128.6, "r²SCAN-D4": 123.5, "LC-ωPBE-D3(BJ)": 150.6, "ωB97M-V in C-PCM": 119.6}], "agreement": {"margin": 4.0, "all methods": {"on_each_member's_sign": {"agree": 2, "disagree": 0}, "on_each_pair's_order": {"agree": 1, "disagree": 0}}, "PBE0-D3(BJ) against ωB97M-V": {"on_each_member's_sign": {"agree": 2, "disagree": 0}, "on_each_pair's_order": {"agree": 1, "disagree": 0}, "mean_difference": -3.25, "mean_absolute_difference_as_percent_of_the_mean_size": 2.2, "mean_absolute_difference_in_changes_between_members_as_percent_of_their_mean_size": 0.8}, "r²SCAN-D4 against ωB97M-V": {"on_each_member's_sign": {"agree": 2, "disagree": 0}, "on_each_pair's_order": {"agree": 1, "disagree": 0}, "mean_difference": -7.45, "mean_absolute_difference_as_percent_of_the_mean_size": 5.0, "mean_absolute_difference_in_changes_between_members_as_percent_of_their_mean_size": 5.8}, "LC-ωPBE-D3(BJ) against ωB97M-V": {"on_each_member's_sign": {"agree": 2, "disagree": 0}, "on_each_pair's_order": {"agree": 1, "disagree": 0}, "mean_difference": 15.7, "mean_absolute_difference_as_percent_of_the_mean_size": 10.5, "mean_absolute_difference_in_changes_between_members_as_percent_of_their_mean_size": 16.0}, "ωB97M-V in C-PCM against ωB97M-V": {"on_each_member's_sign": {"agree": 2, "disagree": 0}, "on_each_pair's_order": {"agree": 1, "disagree": 0}, "mean_difference": -7.25, "mean_absolute_difference_as_percent_of_the_mean_size": 4.8, "mean_absolute_difference_in_changes_between_members_as_percent_of_their_mean_size": 28.4}}}]}